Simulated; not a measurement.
{"formula": "AgTa2S4", "space_group": "P3m1", "property": "orbital make-up of the electronic states", "method": {"name": "r²SCAN+rVV10, with Löwdin's projections of the states", "program": "our DFT code", "known_error": "In our tests on 61 crystals, our DFT code and VASP agreed within 0.05 eV on a centre and 1 point on a share nine times in ten, but another choice of orbitals often changes a share by 10 to 60% of itself, and typically moves a centre by 0.1 eV, or by 0.3 for an early metal's d and 0.7 for a metal's p."}, "notes": ["Our DFT code projects the states on free atoms' orbitals, made orthogonal by Löwdin's method, and our own script averages over energy, so counts and shares are approximate.", "A shell's centre is the mean energy of the middle 80% of its filled states, over all its element's atoms, and its marks are the means around their 10% and 90% points. Its count includes its share of the bonds, so a formally empty shell has one too.", "Energies are from the Fermi level, and states are counted down to −12 eV, or −17 for Ta 5d and S 3p. A shell may have gaps between its marks, so its centre is a mean and needn't be a level. Weight in a distant band can pull a mark far out, and the centre too.", "Densities of states are of both spins, and are converged to about 5%, except beside narrow peaks and in dips. Those at the Fermi level are averaged over about 0.1 eV, so beside a steep edge they take in its tail.", "The rest of the states lies in shells that aren't named, such as most elements' outer s, or in no orbital, as between the atoms. Most metals' empty p shells aren't projected on, so their neighbours' counts and shares take in part of that weight.", "These states are calculated without spin–orbit coupling, which would split Ta 5d."], "caution": "The crystal's structure or ground state is in some doubt; see the notes after the results.", "structure": {"cell": {"a": 3.347, "c": 13.443}, "sites": [["Ag", "1a", 0, 0, 0], ["Ta", "1a", 0, 0, 0.2555], ["Ta", "1b", "1/3", "2/3", 0.7059], ["S", "1a", 0, 0, 0.5936], ["S", "1a", 0, 0, 0.8214], ["S", "1b", "1/3", "2/3", 0.1385], ["S", "1b", "1/3", "2/3", 0.3679]], "relaxed_in": "r²SCAN+rVV10", "starting_structure": "a guess, made by putting other elements into another crystal's structure, and relaxing or resizing it with learned potentials"}, "values": {"filled_shells": {"Ag 4d": {"electrons_per_atom": 9.8, "centre_eV": -4.66, "lower_mark_eV": -6.2, "upper_mark_eV": -3.1}, "Ta 5d": {"electrons_per_atom": 3.9, "centre_eV": null, "lower_mark_eV": null, "upper_mark_eV": -0.3}, "S 3p": {"electrons_per_atom": 4.5, "centre_eV": -3.97, "lower_mark_eV": -6.5, "upper_mark_eV": -1.9}}, "states_at_the_fermi_level_per_eV_per_atom": 0.35, "mean_states_per_eV_per_atom_in_ranges_from_the_fermi_level": {"−1.5 to 0 eV": 0.29, "−0.3 to 0 eV": 0.47, "0 to 0.3 eV": 0.3, "0 to 1.5 eV": 0.16}, "shares_at_the_fermi_level_percent": {"Ta 5d": 73, "S 3p": 19, "Ag 4d": 1, "the rest": 7}, "states_at_the_fermi_level_per_eV_per_atom_of_its_element": {"Ag 4d": 0.02, "Ta 5d": 0.9, "S 3p": 0.12}}, "ground_state": {"method": "r²SCAN+rVV10", "program": "our DFT code", "energy_above_hull_meV_per_atom": 24, "magnetic_order": "none"}, "notes_on_the_results": {"notes": ["Part of Ta 5d lies far down, among the s bands, which pull its lower mark down to −9.9 eV, and can pull its centre too, which comes out at −3.33 eV, so neither is given as a value.", "Within 1.5 eV of the Fermi level the density of states, per eV and atom and averaged over about 0.1 eV, is highest (0.78) at −0.40 eV. It stays above half of that from −0.62 to −0.08 eV. Unaveraged, it is under 0.002, as in a gap or a very light band, from about −1.42 to −0.92 eV.", "The remaining notes are on the crystal's structure and ground state.", "Learned potentials relaxed some other structures of this formula and put them higher, and DFT didn't calculate them, so one may still be lower."]}, "run_times": {"this_property": ["Our DFT code, r²SCAN+rVV10 single point with density of states (7 atoms, 432 k-points, 2,645-point k-mesh for the density of states): 19 s on 16 vCPUs (AMD EPYC)."]}}